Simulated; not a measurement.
{"title": "Ordered monolayers of R–PO(OH)₂ (R = pentafluorophenyl) on bare NiAl(110)", "method": "Plane-wave PAW DFT in VASP 6.6.1, at 0 K with no vibrations. rev-vdW-DF2 relaxed the structures, and r²SCAN+rVV10, optB88-vdW and BEEF-vdW are single points on those. The three vdW-DFs use VASP's recommended PAW datasets at 500 eV, and r²SCAN+rVV10 harder ones at 600 eV. The single points have real-space projectors, a dipole correction and on a metal a finer mesh of k-points than the relaxations. Smearing is Gaussian, of 0.15 eV on a metal and otherwise 0.03, and energies are extrapolated to none. At each density, rigid molecules with extended chains were packed from random starts, the learned potential PET-MAD-S with D3 relaxed and varied the best of those, and DFT relaxed the lowest few. The free molecule is the lowest of up to four conformers, with its chain extended. A second search on the potential began from the lowest arrangements of the heads and their protons that it had found with ethyl tails. Further searches started with a ring lying flat on the face, and at each density also with an upright molecule beside it. That one had to stay bound to the face.", "known_errors": "This kind of calculation missed our marks against measured monolayers, each of which was compared at its measured density, or else at the one with the lowest energy per molecule. For 33 layers the change of work function was off by 0.5 to 0.6 eV (69 to 87%, by the functional), mostly too negative, which is about as poor as guessing one value. Only 8 of those were measured from a clean face, and there rev-vdW-DF2 was off by 0.4 eV (56%). The tilts of 22 were off by 23° (109%), mostly too large. The thicknesses of 13 were off by 18%, and the densities of 18 by 19%, both mostly too small. The energies are unchecked. A second, harder search of 55 random layers found a packing over 0.1 eV lower for 3 of them, by up to 0.3 eV (16%). It moved their changes of work function, which depend strongly on the packing, by about 0.14 eV (12%) on average, and by up to 1.6 eV. Finer k-points moved 16 layers' energies by at most 0.02 eV (0.3% on average). The layer is a perfect crystal with at most three molecules in its cell, on a flat face. So small a cell can space the heads unevenly, which overstates a layer's crowding. A real layer has disordered chains, domains and pinholes, and may rebuild the face, as thiolates do on Cu, Ag and Au by binding adatoms. The search started from the stated form of the head, with acidic protons free to move, so another form may be lower. No barrier to forming the layer, or to its falling apart, was calculated. The energies leave out the entropy that a gas loses on binding, and any solvent, so they don't by themselves say which density forms. ", "face": {"name": "bare NiAl(110)", "made": "The slab was cut from the bulk crystal, with 4 atomic layers. The lowest 2 are held at the bulk's places. It keeps the lattice constants of r²SCAN+rVV10, and was relaxed again in each layer's own cell."}, "molecule": {"formula": "C₆H₂F₅O₃P", "smiles": "OP(=O)(O)c1c(F)c(F)c(F)c(F)c1F", "R": "pentafluorophenyl"}, "equation": "R–PO(OH)₂ → RPO₃H* + ½ H₂", "notation": "* marks what is on the face, and a negative energy is downhill from the clean face and the gas. A tilt is from the face's normal, and the thickness runs from the clean face's highest atom to each molecule's highest, both other than H, and is averaged over the cell's molecules. The change of work function is that of the vacuum level over the face, against that under the slab.", "layers": [{"molecules_per_nm²": 4.33, "area_per_molecule_Å²": 23.1, "molecules_in_the_cell": 2, "k_points": "7×5", "energy_of_the_equation_per_molecule_eV": {"rev-vdW-DF2": -2.43, "r²SCAN+rVV10": -2.6, "optB88-vdW": -2.83, "BEEF-vdW": -1.94}, "energy_per_area_in_rev-vdW-DF2_eV_per_nm²": -10.5, "change_of_work_function_eV": {"rev-vdW-DF2": -0.43, "r²SCAN+rVV10": -0.59, "optB88-vdW": -0.4, "BEEF-vdW": -0.33}, "work_function_of_the_clean_slab_eV": {"rev-vdW-DF2": 4.9, "r²SCAN+rVV10": 4.86, "optB88-vdW": 4.87, "BEEF-vdW": 4.89}, "tilt_of_each_tail_degrees": [30, 15], "thickness_Å": 8.3, "each_molecule's_bonds_to_the_face_Å": ["O–Al 1.89, O–Al 1.97", "O–Al 1.91, O–Al 1.95"], "packings_relaxed_with_the_potential": 240, "DFT's_other_packings_above_it_eV_per_molecule": [0.09, 0.27]}, {"molecules_per_nm²": 3.46, "area_per_molecule_Å²": 28.9, "molecules_in_the_cell": 2, "k_points": "4×8", "energy_of_the_equation_per_molecule_eV": {"rev-vdW-DF2": -2.49, "r²SCAN+rVV10": -2.58, "optB88-vdW": -2.85, "BEEF-vdW": -2.2}, "energy_per_area_in_rev-vdW-DF2_eV_per_nm²": -8.6, "change_of_work_function_eV": {"rev-vdW-DF2": -0.38, "r²SCAN+rVV10": -0.52, "optB88-vdW": -0.35, "BEEF-vdW": -0.28}, "work_function_of_the_clean_slab_eV": {"rev-vdW-DF2": 4.91, "r²SCAN+rVV10": 4.88, "optB88-vdW": 4.89, "BEEF-vdW": 4.91}, "tilt_of_each_tail_degrees": [26, 34], "thickness_Å": 8.2, "each_molecule's_bonds_to_the_face_Å": ["O–Al 1.89, O–Al 1.97", "O–Al 1.87, O–Al 1.97"], "packings_relaxed_with_the_potential": 239, "DFT's_other_packings_above_it_eV_per_molecule": [0.05, 0.19]}, {"molecules_per_nm²": 2.89, "area_per_molecule_Å²": 34.6, "molecules_in_the_cell": 1, "k_points": "6×8", "energy_of_the_equation_per_molecule_eV": {"rev-vdW-DF2": -2.51, "r²SCAN+rVV10": -2.57, "optB88-vdW": -2.86, "BEEF-vdW": -2.31}, "energy_per_area_in_rev-vdW-DF2_eV_per_nm²": -7.3, "change_of_work_function_eV": {"rev-vdW-DF2": -0.4, "r²SCAN+rVV10": -0.51, "optB88-vdW": -0.38, "BEEF-vdW": -0.33}, "work_function_of_the_clean_slab_eV": {"rev-vdW-DF2": 4.91, "r²SCAN+rVV10": 4.88, "optB88-vdW": 4.89, "BEEF-vdW": 4.91}, "tilt_of_each_tail_degrees": [45], "thickness_Å": 7.4, "each_molecule's_bonds_to_the_face_Å": ["O–Al 1.88, O–Al 1.91"], "packings_relaxed_with_the_potential": 212, "DFT's_other_packings_above_it_eV_per_molecule": [0.0, 0.33]}], "between_the_densities": {"molecules_per_nm²_with_the_lowest_energy_per_molecule": {"rev-vdW-DF2": 2.89, "r²SCAN+rVV10": 4.33, "optB88-vdW": 2.89, "BEEF-vdW": 2.89}, "one_density_is_within_0.05_eV_of_the_lowest_in_every_method": true, "energy_of_each_added_molecule_eV": {"from 2.89 to 3.46 per nm²": {"rev-vdW-DF2": -2.4, "r²SCAN+rVV10": -2.6, "optB88-vdW": -2.8, "BEEF-vdW": -1.6}, "from 3.46 to 4.33 per nm²": {"rev-vdW-DF2": -2.2, "r²SCAN+rVV10": -2.7, "optB88-vdW": -2.8, "BEEF-vdW": -0.9}}, "note": "An added molecule's energy is a small difference between two layers, which magnifies their errors several times."}, "structure_of_one_layer": {"molecules_per_nm²": 3.46, "cell_Å": [[-8.572, 8.082, 0.0], [-2.857, -4.041, 0.0], [0.0, 0.0, 36.0]], "atoms_Å": ["Ni -2.86 2.02 1.00 held", "Al -4.29 4.04 1.00 held", "Ni -5.71 4.04 3.02 held", "Al -7.14 2.02 3.02 held", "Ni -8.57 2.02 5.03", "Al -7.14 4.04 5.02", "Ni -8.53 4.02 6.92", "Al -7.13 6.08 7.45", "Ni -8.57 6.06 1.00 held", "Al -1.43 0.00 1.00 held", "Ni -2.86 0.00 3.02 held", "Al -4.29 -2.02 3.02 held", "Ni -2.88 2.03 5.02", "Al -4.28 0.00 5.01", "Ni -5.67 0.03 6.91", "Al -4.23 2.07 7.40", "Ni -2.86 -2.02 1.00 held", "Al -4.29 0.00 1.00 held", "Ni -5.71 0.00 3.02 held", "Al -4.29 2.02 3.02 held", "Ni -5.72 2.03 5.14", "Al -4.29 4.05 5.06", "Ni -5.75 4.06 6.93", "Al -7.16 2.02 7.44", "Ni -8.57 2.02 1.00 held", "Al -10.00 4.04 1.00 held", "Ni 0.00 0.00 3.02 held", "Al -1.43 -2.02 3.02 held", "Ni -2.84 -2.02 5.03", "Al -1.44 0.00 5.02", "Ni -2.88 0.01 6.92", "Al -4.30 -2.02 7.15", "Ni -5.71 2.02 1.00 held", "Al -7.14 4.04 1.00 held", "Ni -8.57 4.04 3.02 held", "Al -7.14 6.06 3.02 held", "Ni -8.57 6.06 5.13", "Al -10.00 4.03 5.05", "Ni -0.04 -0.01 6.91", "Al -1.49 -2.04 7.33", "O -6.88 1.88 9.31", "P -5.60 1.50 10.04", "O -4.34 2.09 9.36", "O -5.43 -0.05 10.22", "C -5.68 2.16 11.72", "C -5.70 1.39 12.90", "F -5.62 0.04 12.88", "C -5.83 1.98 14.16", "F -5.88 1.20 15.26", "C -5.95 3.36 14.28", "F -6.10 3.93 15.48", "C -5.92 4.15 13.13", "F -6.02 5.49 13.23", "C -5.78 3.54 11.89", "F -5.73 4.35 10.81", "H -6.14 -0.68 9.90", "O -9.97 5.97 9.20", "P -8.74 5.69 10.05", "O -7.44 6.21 9.40", "O -8.63 4.18 10.46", "C -8.96 6.56 11.62", "C -8.96 5.98 12.89", "F -8.80 4.65 13.08", "C -9.13 6.75 14.05", "F -9.12 6.15 15.26", "C -9.31 8.12 13.95", "F -9.46 8.87 15.06", "C -9.34 8.73 12.70", "F -9.52 10.06 12.60", "C -9.18 7.95 11.56", "F -9.23 8.57 10.36", "H -9.21 3.50 10.00"]}, "run_times": ["rev-vdW-DF2 relaxation of a molecule in VASP, with the learned potential PET-MAD-S choosing the steps, 3 runs (17 atoms): 539 to 805 s each on 32 vCPUs (AMD EPYC).", "single points of a molecule in VASP, in rev-vdW-DF2, optB88-vdW, BEEF-vdW (17 atoms): 425 s on 32 vCPUs (AMD EPYC).", "single points of a molecule in VASP, in r²SCAN+rVV10 (17 atoms): 292 s on 32 vCPUs (AMD EPYC).", "rev-vdW-DF2 relaxation of a molecule in VASP, with the learned potential PET-MAD-S choosing the steps (2 atoms): 160 s on 8 vCPUs (AMD EPYC).", "single points of a molecule in VASP, in rev-vdW-DF2, optB88-vdW, BEEF-vdW (2 atoms): 206 s on 8 vCPUs (AMD EPYC).", "single points of a molecule in VASP, in r²SCAN+rVV10 (2 atoms): 183 s on 8 vCPUs (AMD EPYC).", "search over packings with the learned potential PET-MAD-S and D3, 15 runs (56 to 80 atoms): 192 to 729 s each on 32 vCPUs (AMD EPYC, Intel Xeon).", "rev-vdW-DF2 relaxation in VASP, with the learned potential PET-MAD-S choosing the steps, 6 runs (64 to 72 atoms): 1,627 to 4,936 s each on 32 vCPUs (AMD EPYC, Intel Xeon).", "rev-vdW-DF2 relaxation in VASP, with the learned potential PET-MAD-S choosing the steps, 11 runs (24 to 40 atoms): 662 to 3,226 s each on 16 vCPUs (AMD EPYC, Intel Xeon).", "single points in VASP, in rev-vdW-DF2, optB88-vdW, BEEF-vdW, 4 runs (64 to 72 atoms): 1,712 to 2,758 s each on 32 vCPUs (AMD EPYC, Intel Xeon).", "single points in VASP, in rev-vdW-DF2, optB88-vdW, BEEF-vdW, 6 runs (24 to 40 atoms): 1,406 to 3,900 s each on 16 vCPUs (AMD EPYC, Intel Xeon).", "single points in VASP, in r²SCAN+rVV10, 6 runs (24 to 72 atoms): 2,784 to 8,469 s each on 32 vCPUs (AMD EPYC).", "single points in VASP, in rev-vdW-DF2, with spin, 2 runs (64 to 72 atoms): 613 to 1,090 s each on 32 vCPUs (AMD EPYC, Intel Xeon).", "search over packings with the learned potential PET-MAD-S and D3, 7 runs (36 to 40 atoms): 182 to 306 s each on 16 vCPUs (AMD EPYC, Intel Xeon).", "single points in VASP, in rev-vdW-DF2, with spin (40 atoms): 863 s on 16 vCPUs (AMD EPYC)."]}